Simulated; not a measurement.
{"formula": "Rb3ScSb2", "space_group": "Ibam", "property": "Bader charges", "method": {"name": "r²SCAN+rVV10, with Bader's analysis of the density", "program": "our DFT code", "known_error": "In our tests on over 100 crystals, our DFT code's and VASP's mean charges of an element differed by 0.01 e in the median, and by about 0.3 e at most, in perchlorates, where our DFT code's match a calculation with all the electrons."}, "notes": ["A Bader charge is not an oxidation state: in a salt it's usually smaller, and in an alloy it also counts how the atoms share the space.", "Our own script averages the atoms' charges, and gives any maximum of the density on a bond between two like atoms of a non-metal or metalloid to those atoms.", "The values leave out spin–orbit coupling.", "The remaining notes are on the crystal's structure and ground state.", "Without spin–orbit coupling, a narrow gap in r²SCAN+rVV10 of a compound of Sb, Te, Hg or Tl can be too wide as well as too narrow."], "structure": {"cell": {"a": 8.652, "b": 16.106, "c": 7.367}, "sites": [["Rb", "4a", 0, 0, 0.25], ["Rb", "8j", 0.2131, 0.318, 0], ["Sc", "4b", 0.5, 0, 0.25], ["Sb", "8j", 0.1855, 0.5957, 0]], "relaxed_in": "r²SCAN+rVV10", "starting_structure": "a guess, made by putting other elements into another crystal's structure, and relaxing or resizing it with learned potentials"}, "values": {"mean_charges_e": {"Rb": 0.73, "Sc": 1.55, "Sb": -1.87}, "mean_basin_volumes_Å3": {"Rb": 34.0, "Sc": 14.3, "Sb": 66.2}}, "ground_state": {"method": "r²SCAN+rVV10", "program": "our DFT code", "energy_above_hull_meV_per_atom": 0, "magnetic_order": "none"}, "notes_on_the_results": {"notes": ["The basins leave out 3% of the cell, where the density is under 0.001 electrons per bohr³."]}, "run_times": {"this_property": ["Our DFT code, r²SCAN+rVV10 single point with Bader charges (12 atoms, 75 k-points): 73 s on 4 vCPUs (Intel Xeon)."]}}